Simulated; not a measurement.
{"formula": "ScGeF7", "space_group": "P2_1/m", "property": "elastic stiffness", "method": {"name": "r²SCAN, from the stresses under small strains with the atoms relaxed, at 0 K", "program": "dft", "known_error": "In our tests of r²SCAN on semiconductors and insulators without moments, the bulk modulus was typically 6% from the measured one (167 crystals), and the shear modulus 4%, mostly too high (57)."}, "notes": ["The remaining notes are on the crystal's structure and ground state.", "The gap of a halide in r²SCAN is typically 25 to 35% too narrow, by our tests."], "caution": "Some of these results are doubtful; see the notes after them.", "values": {"bulk_modulus_GPa": null, "shear_modulus_GPa": null, "young_modulus_GPa": null, "poisson_ratio": null, "elastically_stable": null, "elastic_constants_GPa": null, "density_g_per_cm3": 3.8}, "structure": {"cell": {"a": 5.544, "b": 5.267, "c": 7.853, "beta": 107.21}, "sites": [["Sc", "2e", 0.125, 0.25, 0.2005], ["Ge", "2e", 0.3429, 0.25, 0.7299], ["F", "2a", 0, 0, 0], ["F", "2e", 0.2697, 0.25, 0.4923], ["F", "2e", 0.4185, 0.25, 0.9614], ["F", "4f", 0.1073, 0.0031, 0.7077], ["F", "4f", 0.4206, 0.5091, 0.266]], "relaxed_in": "r²SCAN", "starting_structure": "a guess, made by putting other elements into another crystal's structure, and relaxing or resizing it with learned potentials"}, "ground_state": {"method": "r²SCAN", "program": "dft", "energy_above_hull_meV_per_atom": 0, "magnetic_order": "none"}, "notes_on_the_results": {"notes": ["A strain of about 1% moves atoms by up to 0.19 Å, too far for the stresses to be taken as linear in it, so there are no reliable elastic constants. The crystal is very soft along that motion, or unstable. Atoms of the site F4, counting that element's sites in the structure's order, move furthest, one of them roughly along [1−10], under the strain ε₂ = −1%, ε₄ = +1.5% (x along a and y in the plane of a and b).", "A linear fit to the stresses all the same gives, in GPa, C₁₁ = 162, C₁₂ = 86.8, C₁₃ = 54.8, C₂₂ = 156, C₂₃ = 54.7, C₃₃ = 138, C₄₄ = 50.5, C₅₅ = 10.4, C₆₆ = 74.7, C₁₅ = 13.3, C₂₅ = 3.7, C₃₅ = 9.0, C₄₆ = 15.7 (atoms relaxed under strains of about 1%, x along a and y in the plane of a and b). Hill's mean of those gives a bulk modulus of 89.5 GPa and a shear modulus of 34.9 GPa. These numbers may be far off, and don't count as results."]}, "run_times": {"this_property": ["r²SCAN relaxation in a fixed cell for the elastic constants, 8 runs (18 atoms, 90 k-points): from 15 s (5 steps) to 30 s (8 steps) on 16 vCPUs (AMD EPYC), summing to 2.8 min."]}}